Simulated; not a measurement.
{"series": "Diffusion of Ge along interfaces of Ru (hcp)", "what_changes": "the liner or cap", "about": "These values are gathered from the members' own records, and the series may have further members that aren't given here. A pair of members is compared in the methods that have both. The methods disagree on it if two put it in opposite orders, each by more than any stated margin, and it's otherwise too close to tell if one is within that margin. Signs are counted likewise. A percentage is null where the mean size is within the margin. Agreement between methods doesn't show that they're right.", "quantities": [{"quantity": "activation energy in the easiest direction, in eV", "methods_and_checks": ["r²SCAN forms and saddles in the DFT code, from a learned potential's search, with the other methods as single points on those structures, scaled to their own lattices. They're at 0 K, with one defect in a small periodic cell. Each activation energy counts from the lowest state in its own cell, so an interface that binds the mover can have a higher one than the crystal and still carry more. H, B, C, N and O were made to travel only as interstitials. Guests weren't tried inside the liner or cap. This sort missed its lab check, of activation energies along wires' interfaces. Differences between liners or caps were off by 0.39 eV, or 128% of their measured size. Real liners and caps are often amorphous, and ours are crystals."], "members": [{"member": "coincidence interface of Ru(0001) with Ti-terminated TiN(111)", "r²SCAN": 3.59, "PBEsol": 3.78, "RPBE": 3.34}, {"member": "coincidence interface of Ru(0001) with β-Si3N4(0001)", "r²SCAN": 3.49, "PBEsol": 3.71, "RPBE": 3.2}], "agreement": {"margin": 0.05, "all methods": {"on_each_member's_sign": {"agree": 2, "disagree": 0}, "on_each_pair's_order": {"agree": 1, "disagree": 0}}, "PBEsol against r²SCAN": {"on_each_member's_sign": {"agree": 2, "disagree": 0}, "on_each_pair's_order": {"agree": 1, "disagree": 0}, "mean_difference": 0.205, "mean_absolute_difference_as_percent_of_the_mean_size": 5.8, "mean_absolute_difference_in_changes_between_members_as_percent_of_their_mean_size": 30.0}, "RPBE against r²SCAN": {"on_each_member's_sign": {"agree": 2, "disagree": 0}, "on_each_pair's_order": {"agree": 1, "disagree": 0}, "mean_difference": -0.27, "mean_absolute_difference_as_percent_of_the_mean_size": 7.6, "mean_absolute_difference_in_changes_between_members_as_percent_of_their_mean_size": 40.0}}}, {"quantity": "segregation energy of the lowest state, in eV (negative where it's bound)", "methods_and_checks": ["r²SCAN forms and saddles in the DFT code, from a learned potential's search, with the other methods as single points on those structures, scaled to their own lattices. They're at 0 K, with one defect in a small periodic cell. Each activation energy counts from the lowest state in its own cell, so an interface that binds the mover can have a higher one than the crystal and still carry more. H, B, C, N and O were made to travel only as interstitials. Guests weren't tried inside the liner or cap. This sort missed its lab check, of activation energies along wires' interfaces. Differences between liners or caps were off by 0.39 eV, or 128% of their measured size. Real liners and caps are often amorphous, and ours are crystals."], "members": [{"member": "coincidence interface of Ru(0001) with Ti-terminated TiN(111)", "r²SCAN": -0.69, "PBEsol": -0.72, "RPBE": -0.63}, {"member": "coincidence interface of Ru(0001) with β-Si3N4(0001)", "r²SCAN": -1.32, "PBEsol": -1.37, "RPBE": -1.25}], "agreement": {"margin": 0.05, "all methods": {"on_each_member's_sign": {"agree": 2, "disagree": 0}, "on_each_pair's_order": {"agree": 1, "disagree": 0}}, "PBEsol against r²SCAN": {"on_each_member's_sign": {"agree": 2, "disagree": 0}, "on_each_pair's_order": {"agree": 1, "disagree": 0}, "mean_difference": -0.04, "mean_absolute_difference_as_percent_of_the_mean_size": 4.0, "mean_absolute_difference_in_changes_between_members_as_percent_of_their_mean_size": 3.2}, "RPBE against r²SCAN": {"on_each_member's_sign": {"agree": 2, "disagree": 0}, "on_each_pair's_order": {"agree": 1, "disagree": 0}, "mean_difference": 0.065, "mean_absolute_difference_as_percent_of_the_mean_size": 6.5, "mean_absolute_difference_in_changes_between_members_as_percent_of_their_mean_size": 1.6}}}, {"quantity": "activation energy in the easiest direction less the perfect crystal's, in eV", "methods_and_checks": ["r²SCAN forms and saddles in the DFT code, from a learned potential's search, with the other methods as single points on those structures, scaled to their own lattices. They're at 0 K, with one defect in a small periodic cell. Each activation energy counts from the lowest state in its own cell, so an interface that binds the mover can have a higher one than the crystal and still carry more. H, B, C, N and O were made to travel only as interstitials. Guests weren't tried inside the liner or cap. This sort missed its lab check, of activation energies along wires' interfaces. Differences between liners or caps were off by 0.39 eV, or 128% of their measured size. Real liners and caps are often amorphous, and ours are crystals."], "members": [{"member": "coincidence interface of Ru(0001) with Ti-terminated TiN(111)", "r²SCAN": -0.86, "PBEsol": -0.97, "RPBE": -0.82}, {"member": "coincidence interface of Ru(0001) with β-Si3N4(0001)", "r²SCAN": -0.97, "PBEsol": -1.04, "RPBE": -0.96}], "agreement": {"margin": 0.05, "all methods": {"on_each_member's_sign": {"agree": 2, "disagree": 0}, "on_each_pair's_order": {"agree": 1, "disagree": 0}}, "PBEsol against r²SCAN": {"on_each_member's_sign": {"agree": 2, "disagree": 0}, "on_each_pair's_order": {"agree": 1, "disagree": 0}, "mean_difference": -0.09, "mean_absolute_difference_as_percent_of_the_mean_size": 9.8, "mean_absolute_difference_in_changes_between_members_as_percent_of_their_mean_size": 36.4}, "RPBE against r²SCAN": {"on_each_member's_sign": {"agree": 2, "disagree": 0}, "on_each_pair's_order": {"agree": 1, "disagree": 0}, "mean_difference": 0.025, "mean_absolute_difference_as_percent_of_the_mean_size": 2.7, "mean_absolute_difference_in_changes_between_members_as_percent_of_their_mean_size": 27.3}}}, {"quantity": "activation energy of that mover's dilute flux in the easiest direction less the perfect crystal's, in eV (with the segregation energy counted)", "methods_and_checks": ["r²SCAN forms and saddles in the DFT code, from a learned potential's search, with the other methods as single points on those structures, scaled to their own lattices. They're at 0 K, with one defect in a small periodic cell. Each activation energy counts from the lowest state in its own cell, so an interface that binds the mover can have a higher one than the crystal and still carry more. H, B, C, N and O were made to travel only as interstitials. Guests weren't tried inside the liner or cap. This sort missed its lab check, of activation energies along wires' interfaces. Differences between liners or caps were off by 0.39 eV, or 128% of their measured size. Real liners and caps are often amorphous, and ours are crystals."], "members": [{"member": "coincidence interface of Ru(0001) with Ti-terminated TiN(111)", "r²SCAN": -1.55, "PBEsol": -1.69, "RPBE": -1.46}, {"member": "coincidence interface of Ru(0001) with β-Si3N4(0001)", "r²SCAN": -2.28, "PBEsol": -2.4, "RPBE": -2.21}], "agreement": {"margin": 0.05, "all methods": {"on_each_member's_sign": {"agree": 2, "disagree": 0}, "on_each_pair's_order": {"agree": 1, "disagree": 0}}, "PBEsol against r²SCAN": {"on_each_member's_sign": {"agree": 2, "disagree": 0}, "on_each_pair's_order": {"agree": 1, "disagree": 0}, "mean_difference": -0.13, "mean_absolute_difference_as_percent_of_the_mean_size": 6.8, "mean_absolute_difference_in_changes_between_members_as_percent_of_their_mean_size": 2.7}, "RPBE against r²SCAN": {"on_each_member's_sign": {"agree": 2, "disagree": 0}, "on_each_pair's_order": {"agree": 1, "disagree": 0}, "mean_difference": 0.08, "mean_absolute_difference_as_percent_of_the_mean_size": 4.2, "mean_absolute_difference_in_changes_between_members_as_percent_of_their_mean_size": 2.7}}}]}